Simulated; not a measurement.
{"material": "R-3m Bi(01-12) on R-3c AlF₃(10-14)", "family": "metals on semiconductors and insulators", "design": {"substrate": "AlF3", "film": "Bi", "fit": 1}, "method": "One abrupt interface between two stoichiometric slabs in vacuum, at 0 K, with the film strained to the substrate. Indices are on the axes of each space group's standard setting. Each crystal was relaxed beforehand in r²SCAN+rVV10 in VASP. The learned potential PET-MAD ranked its faces and endings, and with D3 chose the arrangement, and but for magnetic metals and some other magnets set the film's thinning and inner displacements and each slab's far face, which DFT holds as they are. r²SCAN+rVV10 in our DFT code (PAW, 480 eV, dipole correction) relaxed up to 6 Å on each side of the interface, and the same atoms of each slab alone, for up to three pairs of endings. The values are those of the pair with the highest work of separation less the cost of its two cuts, which is the potential's less what the bare slabs gain in DFT. Band edges are those of the unstrained bulk crystals in HSE06, plus any spin–orbit shift from r²SCAN in VASP, lined up by the atoms' potentials in each slab's middle, and followed to the interface along any field there.", "check_against_measurements": {"summary": "The barriers were compared with published measurements on 249 pairs, whatever face was measured and with a pair's two barriers related by its measured gap, and were 0.45 eV off for electrons and 0.53 for holes (root mean square), with the largest misses on wide gaps. Their differences between two substrates under one metal beat predicting none, though for electrons only narrowly without the gaps of over 5 eV, but those between two metals on one substrate didn't: they were 0.44 eV off against 0.38, though 70% of those measured at 0.2 eV or more had the right sign. The works were compared with those of 62 pairs, mostly from liquid drops on ceramics or glass and then raised by 28% (the median by which the solid metals' calculated surface energies exceed their liquids' measured surface tensions), and were 0.76 J/m² too high on average, most of all on nitrides, SiC and diamond, and their differences were worse than predicting none (1.04 against 0.54 J/m²). The dipole is unchecked. Where two metals' barriers were calculated to differ by 0.65 eV or more, the measured difference was typically a third of that, so a ranking of metals is the calculation's, and may not hold in real contacts. The 25 electron barriers that were calculated at 0.6 eV or less, with 1.5 eV or more for holes, were 0.5 eV too low on average. About a fifth of the library was added after this comparison: most of its magnets, ordered alloys and semimetals, every crystal of over 24 atoms, and those with Pr, Nd or a noble gas. Eleven electron barriers with those metals, seven of them Cr's, were then 0.77 eV off, or 0.43 without Cr on BN, which was 2.2 eV too low. Three more were stopped unfinished.", "properties": {"electron barrier": {"bar": "missed, with an error in a change of substrate of 0.63 eV, against a bar of 0.40 and 1.31 for predicting no change", "least_change_taken_as_resolved": "0.65 eV"}, "hole barrier": {"bar": "missed, with an error in a change of substrate of 0.80 eV, against a bar of 0.40 and 1.71 for predicting no change", "least_change_taken_as_resolved": "0.8 eV"}}, "failed": {"a barrier's change between two metals on one substrate": "an error of 0.44 eV, against a bar of 0.40 and 0.38 for predicting no change", "work of separation": "an error in a change of 1.04 J/m², against a bar of 0.45 and 0.54 for predicting no change"}}, "known_limit": "Against measurements of liquid metals on crystals with a gap, this method's works of separation did worse than predicting no change. They are those of ideal, clean faces, and can be many times the measured ones, above all on diamond, SiC and nitrides. Our DFT code often warns that a k-mesh, which is shifted off Γ, lacks the crystal's symmetry. For 107 bulk crystals with that warning, the HSE06 gaps were within 0.1 eV of VASP's. Its effect on the slabs is untested.", "warnings": ["So thin a slab of Bi(01-12) tends to pair its four planes into two bilayers, and then lacks the bulk's interior.", "Nothing tests how far the two crystals would react in time, or whether this interface could be grown. Other faces, endings or oxygen contents can give very different values."], "caution": "Some of these results are doubtful; see the notes after them.", "substrate": {"formula": "AlF3", "space_group": "R-3c", "lattice_lengths_A": [4.795, 4.795, 12.48], "face": "(10-14)", "cells_in_the_ending": 1, "outer_planes_before_relaxing": "F₂, Al₂F₂ at 1.0 Å, F₂ at 2.0 Å, F₂ at 2.5 Å", "on_the_relaxed_bare_face": "each element's outermost atom lies at a depth of 0.0 Å for F and 1.5 Å for Al", "hse06_gap_eV": 10.75, "r2scan_rvv10_gap_without_spin_orbit_coupling_eV": 9.22, "spin_orbit_coupling_included": false, "bare_ionisation_energy_eV": 14.12, "bare_electron_affinity_eV": 3.37}, "film": {"formula": "Bi", "space_group": "R-3m", "lattice_lengths_A": [4.524, 4.524, 12.052], "face": "(01-12)", "cells_in_the_ending": 1, "outer_planes_before_relaxing": "Bi₂, Bi₂ at 3.4 Å", "note": "The lattice lengths are the unstrained crystal's, and the bare levels the strained film's.", "bare_work_function_eV": 4.07}, "fit": "3 cells of Bi(01-12) on 2 of AlF₃(10-14), with [01-1-1] along [1-210], in 66.4 Å² and 152 atoms; the film is strained by +2.1% and +0.1% in the plane and −0.2% along its normal", "values": {"electron_barrier_eV": 1.07, "hole_barrier_eV": 9.68, "work_of_separation_J_per_m2": 0.18, "shortest_distance_across_A": 3.16, "interface_dipole_eV": -0.37}, "standard_errors": {"electron_barrier_eV": 0.11, "hole_barrier_eV": 0.11, "interface_dipole_eV": 0.11, "shortest_distance_across_A": 0.02}, "definitions": {"electron_barrier_eV": "The substrate's conduction edge less the Fermi level.", "hole_barrier_eV": "The Fermi level less the substrate's valence edge.", "work_of_separation_J_per_m2": "The energy to part the interface into two relaxed slabs, with the film still strained.", "shortest_distance_across_A": "The shortest distance between an atom of the substrate and one of the film.", "interface_dipole_eV": "How far joining raises the film's levels against the substrate's, from where a common vacuum level puts them.", "standard_errors": "Rough allowances for tied endings, a field in a slab, charge in r²SCAN's bands or a semimetal's gap on the k-mesh. They aren't statistical, and leave out the method's own error."}, "search": ["the learned potential PET-MAD, with D3's dispersion, relaxed 64 placings of 3 pairs of endings, and has a work of separation of 0.44 J/m² for this one", "AlF₃ ends, before relaxing and in one cell of its face, in F₂, Al₂F₂ at 1.0 Å, F₂ at 2.0 Å, F₂ at 2.5 Å", "Bi ends, before relaxing and in one cell of its face, in Bi₂, Bi₂ at 3.4 Å"], "other_endings": ["in the same DFT with AlF₃ ending in F₂, Al₂F₂ at 1.5 Å, F₂ at 2.5 Å, F₂ at 3.0 Å, which ranks 0.00 J/m² behind: electron barrier 1.22 eV, hole barrier 9.52 eV, dipole −0.53 eV and work of separation 0.18 J/m², with a bare ionisation energy of 14.13 eV for AlF₃ and Bi–F nearest across (its joined cell's furthest atom, of F, moved 2.10 Å; less sure, for a rearranged joined cell and a rearranged bare slab)", "in the same DFT with AlF₃ ending in F, F at 0.5 Å, Al₂F₂ at 1.5 Å, F₂ at 2.5 Å (the cut goes through a plane of F₂, and leaves it partly filled, with F), which ranks 0.01 J/m² behind: electron barrier 1.21 eV, hole barrier 9.53 eV, dipole −0.52 eV and work of separation 0.19 J/m², with a bare ionisation energy of 14.13 eV for AlF₃ and Bi–F nearest across (its joined cell's furthest atom, of F, moved 2.16 Å; less sure, for a rearranged joined cell and a rearranged bare slab)", "another pair of endings ties with the first, in this ranking or in the potential's alone, so its values could have come first"], "bonding": "shortest distance across 3.16 Å (Bi–F, the film's atom first); contacts within 1.17 times their covalent radii and 0.7 Å of both atoms' shortest: none", "structure": {"cell_A": [[4.795, 0.0, 0.0], [0.0, 13.851, 0.0], [0.0, 0.0, 46.08]], "symbols": "F F Al Al F F F F F F Al Al F F F F F F Al Al F F F F F F Al Al F F F F F F Al Al F F F F F F Al Al F F F F F F Al Al F F F F F F Al Al F F F F F F Al Al F F F F F F Al Al F F F F F F Al Al F F F F F F Al Al F F F F F F Al Al F F F F F F Al Al F F F F F F Al Al F F F F F F Al Al F F F F Bi Bi Bi Bi Bi Bi Bi Bi Bi Bi Bi Bi Bi Bi Bi Bi Bi Bi Bi Bi Bi Bi Bi Bi", "substrate_atoms": 128, "positions_from_the_learned_potential_A": [[3.12, 4.71, 6.64], [1.64, 1.26, 6.66], [2.35, 1.04, 8.13], [2.44, 4.5, 8.12], [2.9, 2.76, 8.23], [1.91, 6.22, 8.23], [0.92, 4.08, 8.99], [3.87, 0.62, 8.99], [1.4, 1.33, 9.6], [3.39, 4.8, 9.59], [0.02, 4.33, 10.55], [4.77, 0.87, 10.55], [0.5, 6.07, 10.57], [4.29, 2.61, 10.57], [3.32, 0.45, 11.52], [1.47, 3.91, 11.52], [3.86, 4.59, 12.07], [0.93, 1.13, 12.07], [2.4, 0.71, 13.05], [2.4, 4.18, 13.05], [2.88, 2.44, 13.05], [1.91, 5.91, 13.05], [0.96, 3.77, 14.04], [3.84, 0.31, 14.04], [1.44, 0.98, 14.55], [3.35, 4.44, 14.55], [4.8, 4.03, 15.54], [4.8, 0.57, 15.54], [0.48, 5.76, 15.54], [4.31, 2.3, 15.54], [3.35, 0.16, 16.54], [1.44, 3.63, 16.54], [3.84, 4.3, 17.04], [0.96, 0.83, 17.04], [2.4, 0.43, 18.04], [2.4, 3.89, 18.04], [2.88, 2.16, 18.04], [1.91, 5.62, 18.04], [0.96, 3.48, 19.03], [3.84, 0.02, 19.03], [1.44, 0.69, 19.54], [3.35, 4.15, 19.54], [4.8, 3.75, 20.53], [4.8, 0.29, 20.53], [0.48, 5.48, 20.53], [4.31, 2.02, 20.53], [3.34, 6.78, 21.53], [1.47, 3.32, 21.52], [3.89, 4.02, 22.09], [0.91, 0.56, 22.09], [2.38, 0.13, 22.99], [2.42, 3.59, 22.99], [2.91, 1.85, 23.03], [1.89, 5.31, 23.04], [0.99, 3.1, 23.99], [3.8, 6.57, 24.02], [1.51, 0.4, 24.62], [3.28, 3.85, 24.62], [0.01, 3.41, 25.4], [4.78, 13.8, 25.4], [0.5, 5.14, 25.36], [4.28, 1.68, 25.35], [4.37, 6.73, 27.03], [0.59, 3.22, 26.96], [3.12, 11.63, 6.64], [1.64, 8.19, 6.66], [2.35, 7.96, 8.13], [2.44, 11.42, 8.12], [2.9, 9.68, 8.23], [1.91, 13.15, 8.23], [0.92, 11.0, 8.99], [3.87, 7.55, 8.99], [1.4, 8.26, 9.6], [3.39, 11.72, 9.59], [0.02, 11.26, 10.55], [4.77, 7.79, 10.55], [0.5, 13.0, 10.57], [4.29, 9.53, 10.57], [3.32, 7.37, 11.52], [1.47, 10.84, 11.52], [3.86, 11.52, 12.07], [0.93, 8.05, 12.07], [2.4, 7.64, 13.05], [2.4, 11.1, 13.05], [2.88, 9.37, 13.05], [1.91, 12.83, 13.05], [0.96, 10.69, 14.04], [3.84, 7.23, 14.04], [1.44, 7.9, 14.55], [3.35, 11.37, 14.55], [4.8, 10.96, 15.54], [4.8, 7.5, 15.54], [0.48, 12.69, 15.54], [4.31, 9.23, 15.54], [3.35, 7.09, 16.54], [1.44, 10.55, 16.54], [3.84, 11.22, 17.04], [0.96, 7.76, 17.04], [2.4, 7.35, 18.04], [2.4, 10.82, 18.04], [2.88, 9.08, 18.04], [1.91, 12.55, 18.04], [0.96, 10.41, 19.03], [3.84, 6.95, 19.03], [1.44, 7.62, 19.54], [3.35, 11.08, 19.54], [4.8, 10.67, 20.53], [4.8, 7.21, 20.53], [0.48, 12.4, 20.53], [4.31, 8.94, 20.53], [3.33, 13.71, 21.52], [1.45, 10.24, 21.53], [3.88, 10.94, 22.09], [0.92, 7.48, 22.1], [2.39, 7.05, 23.0], [2.41, 10.52, 23.0], [2.91, 8.78, 23.04], [1.87, 12.24, 23.03], [1.0, 10.03, 24.03], [3.8, 13.48, 23.99], [1.53, 7.32, 24.63], [3.28, 10.79, 24.63], [4.79, 10.36, 25.43], [0.01, 6.88, 25.42], [0.54, 12.08, 25.36], [4.3, 8.62, 25.38], [4.15, 13.61, 26.93], [0.4, 10.25, 27.05], [0.99, 4.01, 39.44], [2.99, 6.32, 39.42], [3.31, 6.32, 36.38], [0.55, 4.01, 36.38], [0.59, 8.62, 32.86], [2.61, 6.31, 32.88], [3.01, 6.31, 29.87], [0.23, 4.01, 29.88], [0.99, 8.63, 39.44], [2.99, 10.94, 39.42], [3.31, 10.94, 36.38], [0.55, 8.63, 36.38], [0.6, 13.23, 32.87], [2.63, 10.92, 32.84], [3.01, 10.93, 29.82], [0.22, 8.61, 29.85], [0.99, 13.25, 39.44], [2.99, 1.71, 39.42], [3.31, 1.7, 36.38], [0.55, 13.25, 36.38], [0.59, 4.0, 32.9], [2.62, 1.69, 32.83], [3.02, 1.7, 29.81], [0.22, 13.23, 29.86]], "relaxed_positions_A": [[3.12, 4.71, 6.64], [1.64, 1.26, 6.66], [2.35, 1.04, 8.13], [2.44, 4.5, 8.12], [2.9, 2.76, 8.23], [1.91, 6.22, 8.23], [0.92, 4.08, 8.99], [3.87, 0.62, 8.99], [1.4, 1.33, 9.6], [3.39, 4.8, 9.59], [0.02, 4.33, 10.55], [4.77, 0.87, 10.55], [0.5, 6.07, 10.57], [4.29, 2.61, 10.57], [3.32, 0.45, 11.52], [1.47, 3.91, 11.52], [3.86, 4.59, 12.07], [0.93, 1.13, 12.07], [2.4, 0.71, 13.05], [2.4, 4.18, 13.05], [2.88, 2.44, 13.05], [1.91, 5.91, 13.05], [0.96, 3.77, 14.04], [3.84, 0.31, 14.04], [1.44, 0.98, 14.55], [3.35, 4.44, 14.55], [4.8, 4.03, 15.54], [4.8, 0.57, 15.54], [0.48, 5.76, 15.54], [4.31, 2.3, 15.54], [3.35, 0.16, 16.54], [1.44, 3.63, 16.54], [3.84, 4.3, 17.04], [0.96, 0.83, 17.04], [2.4, 0.43, 18.04], [2.4, 3.89, 18.04], [2.88, 2.16, 18.04], [1.91, 5.62, 18.04], [0.96, 3.48, 19.03], [3.84, 0.02, 19.03], [1.44, 0.69, 19.54], [3.35, 4.15, 19.54], [4.8, 3.75, 20.53], [4.8, 0.29, 20.53], [0.48, 5.48, 20.53], [4.31, 2.02, 20.53], [3.33, 6.8, 21.51], [1.47, 3.34, 21.5], [3.87, 4.01, 22.06], [0.93, 0.55, 22.06], [2.37, 0.13, 23.02], [2.42, 3.59, 23.03], [2.9, 1.86, 23.01], [1.91, 5.32, 23.01], [0.97, 3.13, 23.95], [3.81, 6.6, 23.99], [1.46, 0.39, 24.58], [3.33, 3.83, 24.59], [0.08, 3.42, 25.44], [4.72, 13.81, 25.44], [0.48, 5.17, 25.38], [4.3, 1.71, 25.41], [4.02, 6.68, 26.9], [1.02, 3.13, 26.76], [3.12, 11.63, 6.64], [1.64, 8.19, 6.66], [2.35, 7.96, 8.13], [2.44, 11.42, 8.12], [2.9, 9.68, 8.23], [1.91, 13.15, 8.23], [0.92, 11.0, 8.99], [3.87, 7.55, 8.99], [1.4, 8.26, 9.6], [3.39, 11.72, 9.59], [0.02, 11.26, 10.55], [4.77, 7.79, 10.55], [0.5, 13.0, 10.57], [4.29, 9.53, 10.57], [3.32, 7.37, 11.52], [1.47, 10.84, 11.52], [3.86, 11.52, 12.07], [0.93, 8.05, 12.07], [2.4, 7.64, 13.05], [2.4, 11.1, 13.05], [2.88, 9.37, 13.05], [1.91, 12.83, 13.05], [0.96, 10.69, 14.04], [3.84, 7.23, 14.04], [1.44, 7.9, 14.55], [3.35, 11.37, 14.55], [4.8, 10.96, 15.54], [4.8, 7.5, 15.54], [0.48, 12.69, 15.54], [4.31, 9.23, 15.54], [3.35, 7.09, 16.54], [1.44, 10.55, 16.54], [3.84, 11.22, 17.04], [0.96, 7.76, 17.04], [2.4, 7.35, 18.04], [2.4, 10.82, 18.04], [2.88, 9.08, 18.04], [1.91, 12.55, 18.04], [0.96, 10.41, 19.03], [3.84, 6.95, 19.03], [1.44, 7.62, 19.54], [3.35, 11.08, 19.54], [4.8, 10.67, 20.53], [4.8, 7.21, 20.53], [0.48, 12.4, 20.53], [4.31, 8.94, 20.53], [3.32, 13.73, 21.5], [1.46, 10.26, 21.51], [3.87, 10.94, 22.06], [0.93, 7.47, 22.06], [2.38, 7.06, 23.03], [2.42, 10.52, 23.03], [2.9, 8.78, 23.01], [1.9, 12.25, 23.01], [1.0, 10.07, 23.99], [3.81, 13.53, 23.96], [1.49, 7.31, 24.6], [3.33, 10.79, 24.59], [4.85, 10.37, 25.46], [-0.04, 6.9, 25.44], [0.52, 12.11, 25.39], [4.3, 8.64, 25.36], [3.77, 13.49, 26.76], [0.84, 10.11, 26.88], [0.69, 4.0, 39.38], [2.69, 6.31, 39.35], [3.01, 6.3, 36.31], [0.24, 4.0, 36.32], [0.58, 8.62, 32.92], [2.62, 6.3, 32.88], [2.97, 6.3, 29.85], [0.21, 4.01, 29.91], [0.69, 8.62, 39.38], [2.69, 10.93, 39.35], [3.01, 10.92, 36.31], [0.24, 8.61, 36.32], [0.59, 13.23, 32.91], [2.63, 10.92, 32.8], [2.99, 10.92, 29.76], [0.19, 8.6, 29.9], [0.69, 13.23, 39.38], [2.69, 1.69, 39.35], [3.01, 1.69, 36.31], [0.24, 13.23, 36.32], [0.58, 3.98, 32.94], [2.64, 1.69, 32.8], [3.0, 1.69, 29.75], [0.21, 13.23, 29.89]], "largest_force_eV_per_A": 0.072}, "notes_on_the_results": {"warnings": ["Bi has few states at its Fermi level, which its faces, strain or doping can therefore move, and it's calculated without spin–orbit coupling. On this k-mesh its slab shows a gap of 0.15 eV, within which that level is unsure, and the standard errors allow half of it."]}, "run_times": ["structure search with the learned potential PET-MAD and D3 (152 atoms): 1,093 s on 16 vCPUs (AMD EPYC).", "r²SCAN+rVV10 potentials and edges of a bulk crystal in our DFT code (8 atoms): 9 s on 16 vCPUs (AMD EPYC).", "HSE06 band edges of a bulk crystal in our DFT code (8 atoms): 10 s on 16 vCPUs (Intel Xeon).", "r²SCAN+rVV10 relaxation of a slab in our DFT code, 7 runs (24 to 152 atoms): 35 to 620 s each on 16 vCPUs (AMD EPYC, Intel Xeon).", "r²SCAN+rVV10 single point of a slab in our DFT code, 3 runs (152 atoms): 209 to 274 s each on 60 vCPUs (AMD EPYC).", "r²SCAN+rVV10 single point of a slab in our DFT code, 4 runs (24 to 128 atoms): 70 to 308 s each on 16 vCPUs (AMD EPYC)."]}